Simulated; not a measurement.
{"title": "Nb dissolved in ordered TiAlN₂", "series": ["Guests in ordered TiAlN₂, between the sites", "Guests in ordered TiAlN₂, on the Al site", "Guests in ordered TiAlN₂, on the Ti site", "Nb in conducting nitrides, between the sites", "Nb in conducting nitrides, on a metal's site"], "method": "Plane-wave PAW DFT in our DFT code, in a neutral periodic cell of the ideal crystal, of fixed size, at 0 K, with no zero-point energy or spin–orbit coupling. The learned potential PET-OMat-S 1.0 proposed starting structures, and gives none of the values. r²SCAN relaxed them with quicker settings: a 2×2×2 k-mesh, a smearing of 0.2 eV, coarser grids, larger cores for a host's late metals, and plane waves that fade out around 390 eV. r²SCAN's energies are single points at those structures, on a 6×6×6 mesh (interpolated from a coarser one) with that cutoff at 510 eV and a search for lower electronic and magnetic states, and are extrapolated from a smearing of 0.1 eV to none. PBEsol, RPBE and optB86b-vdW gave single points on the coarse mesh, with spin only where r²SCAN has moments and with those structures stretched to each one's own lattice, and take r²SCAN's correction for the mesh.", "definitions": "A solution energy is that of putting one guest atom in the crystal, and is positive where that costs energy. The guest comes from body-centred cubic Nb. A removed host atom joins its own pure element (hexagonal close-packed Ti; face-centred cubic Al; N₂ gas), so energies for different sites aren't for one equilibrium. A relaxation volume is by how much the defect would swell the crystal at a fixed shape (which the bulk modulus also assumes), from the cell's pressure. The strain energy is roughly what that swelling would take off the solution energy, and hasn't been taken off.", "known_errors": "These solution energies haven't been checked against measurements. In tests, a final mesh 1.6 times as dense moved 9 solution energies by 0.03 eV on average (0.9% of their size, and 0.06 eV at most). Cells of twice the size moved 15 solution energies by 0.05 eV on average (1.4% of their size, and 0.19 eV at most). VASP in our DFT code's place moved 9 solution energies by 0.01 eV on average (0.3% of their size, and 0.03 eV at most).", "host": {"name": "ordered TiAlN₂", "structure": "rock salt with its two metals in the γ-LiFeO₂ order, as a model of the random alloy", "space_group": "I4_1/amd (141)", "r²SCAN lattice constants, Å": [4.155, 4.155, 8.316], "r²SCAN bulk modulus, GPa": 278, "supercell": "128 sites, at least 11.75 Å from their images", "formation energy, eV per atom": {"r²SCAN": -1.56, "PBEsol": -1.51, "RPBE": -1.14, "optB86b-vdW": -1.54}, "r²SCAN mean Bader charges, e": {"Ti": 1.85, "Al": 2.54, "N": -2.19}}, "sites": {"on the Ti site": {"solution energy, eV": {"against pure Ti": {"r²SCAN": 1.79, "PBEsol": 1.59, "RPBE": 1.53, "optB86b-vdW": 1.65}}, "agreement": "r²SCAN, PBEsol, RPBE and optB86b-vdW put it from 1.53 to 1.79 eV, a spread of 15% of r²SCAN's value.", "in r²SCAN": {"guest's nearest atoms' distances, Å": {"N": [2.12, 2.12, 2.12, 2.13, 2.22, 2.22]}, "guest's Bader charge, e": 1.88, "guest's Bader volume, Å³": 10.5, "guest's moment, μB": 0.0, "relaxation volume, Å³": 3.2, "those distances in the perfect crystal, Å": {"N": [2.08, 2.08, 2.08, 2.08, 2.18, 2.18]}, "guest's distance from the site, Å": 0.0, "largest move of a host atom, Å": 0.05, "strain energy of the fixed cell, eV": 0.01, "atoms around the guest (x y z from it, Å)": "N 0.00 -2.12 -0.11; N 0.00 2.12 -0.11; N -2.12 0.00 0.12; N 2.12 0.00 0.12; N 0.00 0.00 -2.22; N 0.00 0.00 2.22; Ti -2.05 0.00 -2.05; Ti 2.05 0.00 -2.05; Ti 0.00 -2.06 2.07; Ti 0.00 2.06 2.07; Al 0.00 -2.11 -2.09; Al 0.00 2.11 -2.09; Al -2.10 0.00 2.10; Al 2.11 0.00 2.10; Al -2.10 2.11 0.00; Al -2.10 -2.11 0.00; Al 2.11 -2.10 0.00; Al 2.11 2.10 0.00"}}, "on the Al site": {"solution energy, eV": {"against pure Al": {"r²SCAN": -0.12, "PBEsol": -0.41, "RPBE": -0.31, "optB86b-vdW": -0.28}}, "agreement": "r²SCAN, PBEsol, RPBE and optB86b-vdW put it from -0.41 to -0.12 eV, a spread of 242% of r²SCAN's value.", "in r²SCAN": {"guest's nearest atoms' distances, Å": {"N": [2.12, 2.12, 2.2, 2.2, 2.2, 2.2]}, "guest's Bader charge, e": 1.73, "guest's Bader volume, Å³": 10.8, "guest's moment, μB": 0.0, "relaxation volume, Å³": 4.9, "those distances in the perfect crystal, Å": {"N": [1.98, 1.98, 2.08, 2.08, 2.08, 2.08]}, "guest's distance from the site, Å": 0.0, "largest move of a host atom, Å": 0.14, "strain energy of the fixed cell, eV": 0.02, "atoms around the guest (x y z from it, Å)": "N 0.00 0.00 2.12; N 0.00 0.00 -2.12; N 0.00 2.20 0.12; N 2.20 0.00 -0.13; N -2.20 0.00 -0.13; N 0.00 -2.20 0.12; Ti 2.05 0.00 2.04; Ti -2.05 0.00 2.04; Ti 2.04 -2.05 0.00; Ti -2.04 -2.05 0.00; Ti 2.05 2.05 0.00; Ti -2.05 2.05 0.00; Ti 0.00 -2.05 -2.05; Ti 0.00 2.05 -2.05; Al 0.00 -2.13 2.11; Al 0.00 2.13 2.11; Al 2.13 0.00 -2.11; Al -2.13 0.00 -2.11"}}, "added, as an interstitial": {"solution energy, eV": {"r²SCAN": 8.98, "PBEsol": 8.35, "RPBE": 8.08, "optB86b-vdW": 8.3}, "agreement": "r²SCAN, PBEsol, RPBE and optB86b-vdW put it from 8.08 to 8.98 eV, a spread of 10% of r²SCAN's value.", "in r²SCAN": {"form": "The guest is on a site of Al, 0.02 Å from its centre. An atom of Al (3.5 Å from the guest) lies off the sites, 1.78 Å from an atom of N.", "guest's nearest atoms' distances, Å": {"N": [2.12, 2.17, 2.2, 2.2, 2.22, 2.22]}, "guest's Bader charge, e": 1.66, "guest's Bader volume, Å³": 11.1, "guest's moment, μB": 0.0, "relaxation volume, Å³": 25.4, "atoms around the guest (x y z from it, Å)": "N -0.02 0.00 -2.12; N 0.08 -0.08 2.17; N 2.19 -0.01 0.11; N 0.00 2.20 -0.15; N -0.02 -2.21 -0.23; N -2.22 0.01 0.11; Ti 0.24 -2.24 1.77; Ti 0.01 2.04 2.01; Ti 2.03 2.04 0.00; Ti -2.06 -0.01 -2.03; Ti 2.04 0.00 -2.06; Ti -2.06 -2.05 -0.02; Ti 2.04 -2.08 -0.01; Ti -2.04 2.08 -0.05; Al 0.00 2.10 -2.12; Al 2.15 -0.01 2.10; Al 0.00 -2.13 -2.14; Al -2.43 0.32 1.94", "strain energy of the fixed cell, eV": 0.49}}}, "run_times": ["r²SCAN relaxation of the perfect supercell, in our DFT code (128 atoms): 61 s on 16 vCPUs (AMD EPYC).", "r²SCAN single points at the full cutoff, on the fine mesh with a search for lower electronic states, and on the coarse mesh, in our DFT code (128 atoms): 960 s on 16 vCPUs (AMD EPYC).", "single points in PBEsol, RPBE, optB86b-vdW, in our DFT code (128 atoms): 77 s on 8 vCPUs (AMD EPYC).", "relaxations of a reference crystal or molecule in each functional, in our DFT code, 10 runs (1 to 8 atoms): 6 to 107 s each on 8 vCPUs (AMD EPYC, Intel Xeon).", "a search for single sites' forms with the learned potential PET-OMat-S 1.0, which only proposes structures, 2 runs (128 atoms): 63 to 67 s each on 4 vCPUs (Intel Xeon).", "r²SCAN relaxations of one site, in our DFT code, 2 runs (128 atoms): 126 to 134 s each on 8 vCPUs (AMD EPYC 9755).", "r²SCAN single points at the full cutoff, on the fine mesh with a search for lower electronic states, and on the coarse mesh, in our DFT code, 5 runs (128 to 129 atoms): 36 to 96 s each on one H100.", "single points in PBEsol, RPBE, optB86b-vdW, in our DFT code, 3 runs (128 to 129 atoms): 10 to 46 s each on one H100.", "a search for forms and paths with the learned potential PET-OMat-S 1.0, which only proposes structures, 2 runs (129 atoms): 3,644 to 4,326 s each on 8 vCPUs (AMD EPYC, Intel Xeon).", "a stretch of the search for the lowest path, which is many r²SCAN relaxations and elastic bands, in our DFT code (129 atoms): 1,576 s on one H100."]}